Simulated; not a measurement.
{"material": "P-3m1 La₂O₃(0001) on I-43d Bi₄Si₃O₁₂(110)", "family": "junctions of semiconductors and insulators", "design": {"substrate": "Bi4Si3O12", "film": "La2O3", "fit": 1}, "method": "One abrupt interface between two stoichiometric slabs in vacuum, at 0 K, with the film strained to the substrate. Indices are on the axes of each space group's standard setting. Each crystal was relaxed beforehand in r²SCAN+rVV10 in VASP. The learned potential PET-MAD ranked its faces and endings, and with D3 chose the arrangement, and but for magnetic metals and some other magnets set the film's thinning and inner displacements and each slab's far face, which DFT holds as they are. r²SCAN+rVV10 in our DFT code (PAW, 480 eV, dipole correction) relaxed up to 6 Å on each side of the interface, and the same atoms of each slab alone, for up to three pairs of endings. The values are those of the pair with the highest work of separation less the cost of its two cuts, which is the potential's less what the bare slabs gain in DFT. Band edges are those of the unstrained bulk crystals in HSE06, plus any spin–orbit shift, lined up by the atoms' potentials in each slab's middle, and followed to the interface along any field there. The spin–orbit shifts of Bi₄Si₃O₁₂ are HSE06's own, on that build. They're how far the whole zone's edges move, against the mean potential, when the coupling is turned on. The spin–orbit shifts of La₂O₃ are from r²SCAN in VASP.", "check_against_measurements": {"summary": "The valence offsets were compared with published measurements on 103 pairs, whatever face was measured, and the conduction offsets on 40, many of them derived from measured gaps. They were 0.91 and 0.93 eV off (root mean square). Half of the valence offsets were within 0.38 eV, but 19 missed by over 1 eV, and the worst by 3.9 eV. Sorted afterwards, those with a face that is said to be made neutral by a partly filled plane, or with a warning of a field, did no better than predicting no change, and those with a gap of over 6 eV were about 1.2 eV off. The work and the dipole are unchecked. About a fifth of the library was added after this comparison: most of its magnets, ordered alloys and semimetals, every crystal of over 24 atoms, and those with Pr, Nd or a noble gas.", "properties": {"valence offset": {"bar": "missed, with a mean error in a change of 0.92 eV, against a bar of 0.35 and 1.76 for predicting no change", "least_change_taken_as_resolved": "0.95 eV"}, "conduction offset": {"bar": "missed, with a mean error in a change of 0.70 eV, against a bar of 0.35 and 1.42 for predicting no change", "least_change_taken_as_resolved": "0.95 eV"}}}, "warnings": ["Only those faces of Bi₄Si₃O₁₂ that have small cells were tried, so it may have one of lower energy.", "Nothing tests how far the two crystals would react in time, or whether this interface could be grown. Other faces, endings or oxygen contents can give very different values."], "caution": "Some of these results are doubtful; see the notes after them.", "substrate": {"formula": "Bi4Si3O12", "space_group": "I-43d", "lattice_lengths_A": [10.239, 10.239, 10.239], "face": "(110)", "cells_in_the_ending": 1, "outer_planes_before_relaxing": "O, Bi at 0.6 Å, O at 1.1 Å, BiSiO₂ at 1.7 Å (the cut goes through a plane of Bi₂, and leaves it partly filled, with Bi)", "on_the_relaxed_bare_face": "each element's outermost atom lies at a depth of 0.0 Å for O, 0.7 Å for Bi and 1.3 Å for Si", "hse06_gap_eV": 4.69, "r2scan_rvv10_gap_without_spin_orbit_coupling_eV": 4.54, "spin_orbit_coupling_included": true, "bare_ionisation_energy_eV": 7.23, "bare_electron_affinity_eV": 2.54}, "film": {"formula": "La2O3", "space_group": "P-3m1", "lattice_lengths_A": [3.924, 3.924, 6.077], "face": "(0001)", "cells_in_the_ending": 1, "outer_planes_before_relaxing": "O, La at 0.7 Å, O at 2.1 Å", "on_the_relaxed_bare_face": "each element's outermost atom lies at a depth of 0.0 Å for O and 0.7 Å for La", "note": "The lattice lengths are the unstrained crystal's, and the bare levels the strained film's.", "hse06_gap_eV": 5.27, "r2scan_rvv10_gap_without_spin_orbit_coupling_eV": 4.18, "spin_orbit_coupling_included": true, "bare_ionisation_energy_eV": 6.25, "bare_electron_affinity_eV": 0.98}, "fit": "11 cells of La₂O₃(0001) on 2 of Bi₄Si₃O₁₂(110), with [5-4-10] along [001], in 148.3 Å² and 355 atoms; the film is strained by +3.8% and −2.6% in the plane and −0.5% along its normal", "values": {"valence_offset_eV": 0.29, "conduction_offset_eV": 0.87, "work_of_separation_J_per_m2": 0.78, "shortest_distance_across_A": 2.17, "interface_dipole_eV": -0.69, "alignment": "staggered (type II), with the lower conduction edge in Bi₄Si₃O₁₂ and the higher valence edge in La₂O₃"}, "standard_errors": {}, "definitions": {"valence_offset_eV": "The film's valence edge less the substrate's.", "conduction_offset_eV": "The film's conduction edge less the substrate's.", "work_of_separation_J_per_m2": "The energy to part the interface into two relaxed slabs, with the film still strained.", "shortest_distance_across_A": "The shortest distance between an atom of the substrate and one of the film.", "interface_dipole_eV": "How far joining raises the film's levels against the substrate's, from where a common vacuum level puts them."}, "search": ["the learned potential PET-MAD, with D3's dispersion, relaxed 32 placings, and has a work of separation of 0.94 J/m² for this one", "Bi₄Si₃O₁₂ ends, before relaxing and in one cell of its face, in O, Bi at 0.6 Å, O at 1.1 Å, BiSiO₂ at 1.7 Å (the cut goes through a plane of Bi₂, and leaves it partly filled, with Bi)", "La₂O₃ ends, before relaxing and in one cell of its face, in O, La at 0.7 Å, O at 2.1 Å"], "other_endings": [], "bonding": "shortest distance across 2.17 Å (O–Bi, the film's atom first); contacts within 1.17 times their covalent radii and 0.7 Å of both atoms' shortest: O–Bi 2.7 per nm² at 2.17–2.39 Å, La–O 5.4 per nm² at 2.46–2.92 Å", "structure": {"cell_A": [[5.911, 8.36, 0.0], [-11.823, 8.36, 0.0], [0.0, 0.0, 50.4]], "symbols": "O Bi O Si O O Bi O O Si O O Bi O O Si O O Bi Bi O O Si O O Bi O O Si O O Bi O O Si O O Bi Bi O O Si O O Bi O O Si O O Bi O O Si O O Bi Bi O O Si O O Bi O O Si O O Bi O O Si O O Bi Bi O O Si O O Bi O O Si O O Bi O O Si O Bi O O Bi O Si O O Bi O O Si O O Bi O O Si O O Bi Bi O O Si O O Bi O O Si O O Bi O O Si O O Bi Bi O O Si O O Bi O O Si O O Bi O O Si O O Bi Bi O O Si O O Bi O O Si O O Bi O O Si O O Bi Bi O O Si O O Bi O O Si O O Bi O O Si O Bi O O La O La O O La O La O O La O La O O La O La O O La O La O O La O La O O La O La O O La O La O O La O La O O La O La O O La O La O O La O La O O La O La O O La O La O O La O La O O La O La O O La O La O O La O La O O La O La O O La O La O O La O La O O La O La O O La O La O O La O La O O La O La O O La O La O O La O La O O La O La O O La O La O O La O La O O La O La O O La O La O O La O La O", "substrate_atoms": 190, "positions_from_the_learned_potential_A": [[-1.24, 4.66, 6.99], [-6.41, 13.18, 7.7], [-7.72, 11.58, 7.95], [-0.74, 3.81, 8.26], [-0.19, 2.3, 8.13], [-5.17, 12.06, 9.03], [0.67, 7.05, 8.6], [-7.64, 9.06, 8.85], [4.49, 8.1, 9.1], [-8.01, 10.59, 9.2], [0.28, 4.7, 9.21], [-9.59, 10.73, 9.64], [0.36, 1.0, 9.65], [-6.96, 13.91, 9.78], [2.39, 6.4, 9.63], [3.93, 6.91, 10.01], [-0.51, 7.37, 10.32], [-7.22, 11.0, 10.59], [-5.74, 12.49, 11.17], [1.61, 4.24, 10.89], [0.07, 2.56, 11.39], [3.82, 7.35, 11.57], [-0.73, 6.8, 11.84], [-5.27, 14.86, 12.05], [0.09, 5.42, 12.08], [-6.94, 9.03, 12.11], [-5.26, 10.43, 12.38], [-7.31, 12.96, 12.63], [-0.73, 2.07, 12.77], [-0.2, 7.9, 12.92], [-0.2, 0.61, 13.18], [-6.91, 15.31, 13.39], [2.12, 4.02, 13.43], [-7.96, 10.41, 13.46], [-8.13, 12.02, 13.66], [2.76, 8.21, 13.98], [-0.57, 3.07, 14.05], [0.48, 4.92, 14.57], [-9.87, 9.1, 14.57], [-2.05, 7.25, 15.08], [-7.59, 12.39, 15.16], [2.22, 7.84, 15.47], [2.38, 6.23, 15.67], [0.64, 8.2, 15.7], [-5.43, 11.13, 15.74], [-1.68, 4.79, 15.95], [1.28, 3.72, 16.22], [-2.22, 6.27, 16.38], [-5.79, 8.72, 16.54], [-6.75, 14.65, 16.8], [3.43, 4.86, 17.01], [-10.22, 9.61, 17.05], [-3.79, 10.59, 17.08], [0.74, 2.61, 17.28], [-6.48, 11.61, 17.6], [-1.35, 6.75, 17.67], [-8.83, 8.36, 18.19], [-4.39, 8.36, 18.19], [3.08, 6.75, 18.7], [0.91, 3.25, 18.78], [-6.65, 10.97, 19.09], [-8.22, 10.59, 19.29], [-5.79, 9.61, 19.32], [-1.0, 4.86, 19.36], [0.64, 6.29, 19.57], [-10.17, 8.7, 19.9], [2.21, 6.26, 20.0], [-6.12, 12.06, 20.15], [2.73, 4.79, 20.47], [-9.89, 11.07, 20.63], [5.14, 8.26, 20.79], [-2.03, 6.22, 20.74], [-2.18, 7.82, 20.99], [-0.2, 3.96, 21.19], [2.35, 7.23, 21.36], [-5.4, 9.25, 21.74], [-7.04, 13.21, 21.84], [-8.09, 11.4, 22.49], [-1.65, 8.1, 22.53], [-0.73, 3.83, 22.73], [-0.51, 2.25, 23.15], [-5.31, 12.01, 22.65], [0.81, 6.95, 23.18], [-7.63, 8.93, 23.0], [4.19, 7.98, 23.53], [-8.06, 10.34, 23.76], [-0.02, 4.9, 23.7], [-9.49, 10.21, 24.51], [-11.29, 9.07, 24.27], [-7.35, 13.71, 24.1], [2.19, 6.71, 24.84], [3.84, 6.77, 24.59], [-6.91, 10.63, 24.86], [-5.3, 12.39, 25.0], [4.6, 7.13, 25.97], [-4.19, 13.02, 6.99], [-3.45, 4.82, 7.7], [1.14, 11.58, 7.95], [-3.69, 12.17, 8.26], [-3.14, 10.66, 8.13], [-2.22, 3.7, 9.03], [-8.19, 7.05, 8.6], [1.23, 9.06, 8.85], [-4.37, 8.1, 9.1], [0.85, 10.59, 9.2], [-2.67, 13.06, 9.21], [-0.72, 10.73, 9.64], [-2.6, 9.36, 9.65], [-4.01, 5.55, 9.78], [-6.48, 6.4, 9.63], [-4.94, 6.91, 10.01], [-9.37, 7.37, 10.32], [1.65, 11.0, 10.59], [-2.78, 4.13, 11.17], [-1.34, 12.6, 10.89], [-2.89, 10.92, 11.39], [-5.05, 7.35, 11.57], [-9.6, 6.8, 11.84], [-2.31, 6.5, 12.05], [-2.86, 13.78, 12.08], [1.93, 9.03, 12.11], [-2.31, 2.07, 12.38], [-4.35, 4.6, 12.63], [-3.69, 10.43, 12.77], [-9.06, 7.9, 12.92], [-3.15, 8.97, 13.18], [-3.95, 6.95, 13.39], [-0.84, 12.38, 13.43], [0.91, 10.41, 13.46], [-5.17, 3.66, 13.66], [-6.11, 8.21, 13.98], [-3.53, 11.43, 14.05], [-2.48, 13.28, 14.57], [-1.0, 9.1, 14.57], [-5.0, 15.61, 15.08], [-4.63, 4.03, 15.16], [-6.65, 7.84, 15.47], [-6.48, 6.23, 15.67], [-8.22, 8.2, 15.7], [-2.48, 2.77, 15.74], [-4.63, 13.15, 15.95], [-1.68, 12.08, 16.22], [-5.17, 14.63, 16.38], [3.08, 8.72, 16.54], [-3.79, 6.29, 16.8], [-5.43, 4.86, 17.01], [-1.35, 9.61, 17.05], [-0.84, 2.23, 17.08], [-2.22, 10.97, 17.28], [-3.53, 3.25, 17.6], [-4.31, 15.11, 17.67], [0.04, 8.36, 18.19], [4.47, 8.36, 18.19], [-5.79, 6.75, 18.7], [-2.05, 11.61, 18.78], [2.22, 10.97, 19.09], [0.64, 10.59, 19.29], [3.08, 9.61, 19.32], [-3.95, 13.22, 19.36], [-8.22, 6.29, 19.57], [-1.29, 8.7, 19.95], [-6.66, 6.24, 19.96], [-3.18, 3.74, 20.15], [-6.09, 4.78, 20.35], [-0.98, 11.11, 20.63], [-3.75, 8.2, 20.74], [-5.03, 14.56, 20.67], [-5.12, 16.16, 20.96], [-2.99, 12.64, 21.27], [-6.46, 7.19, 21.3], [3.48, 9.16, 21.87], [-4.0, 5.0, 21.69], [0.82, 11.58, 22.38], [-10.42, 8.08, 22.45], [-3.67, 12.06, 22.62], [-3.28, 10.46, 22.66], [-2.38, 4.01, 22.82], [-8.07, 6.87, 22.86], [1.4, 9.18, 23.29], [-4.64, 8.21, 23.47], [0.74, 10.61, 23.69], [-3.31, 12.88, 23.97], [-0.78, 10.48, 24.21], [-2.46, 9.22, 24.18], [-4.07, 5.8, 24.18], [-6.6, 6.56, 24.38], [-5.07, 7.08, 24.52], [1.52, 11.28, 24.99], [-2.85, 4.37, 25.12], [-4.84, 7.64, 26.02], [0.05, 10.05, 43.41], [2.31, 10.26, 42.81], [-4.87, 3.79, 41.26], [0.23, 10.18, 39.77], [2.5, 10.39, 39.11], [0.24, 10.19, 37.34], [2.51, 10.4, 36.69], [-4.79, 3.84, 35.21], [0.27, 10.2, 33.72], [2.54, 10.41, 33.07], [0.19, 10.25, 31.38], [2.32, 10.41, 30.55], [-4.79, 3.92, 29.43], [0.49, 10.4, 27.24], [-3.0, 2.22, 27.47], [0.58, 6.25, 43.41], [2.85, 6.46, 42.81], [1.58, 8.35, 41.26], [0.77, 6.38, 39.77], [3.04, 6.59, 39.11], [0.78, 6.39, 37.34], [3.05, 6.6, 36.69], [1.66, 8.4, 35.21], [0.8, 6.4, 33.72], [3.08, 6.61, 33.07], [0.8, 6.45, 31.3], [3.03, 6.54, 30.58], [0.99, 8.8, 28.98], [0.77, 6.76, 27.41], [3.08, 6.88, 28.19], [-2.64, 3.97, 43.41], [-0.37, 4.18, 42.81], [-1.65, 6.07, 41.26], [-2.46, 4.1, 39.77], [-0.19, 4.31, 39.11], [-2.45, 4.11, 37.34], [-0.17, 4.32, 36.69], [-1.57, 6.12, 35.21], [-2.42, 4.12, 33.72], [-0.15, 4.33, 33.07], [-2.31, 4.11, 30.98], [0.11, 4.28, 30.71], [-1.41, 6.54, 28.87], [-2.02, 4.17, 28.3], [-0.02, 4.57, 27.18], [-7.48, 13.09, 43.41], [-5.21, 13.3, 42.81], [-6.48, 15.19, 41.26], [-7.29, 13.22, 39.77], [-5.02, 13.43, 39.11], [-7.28, 13.23, 37.34], [-5.01, 13.44, 36.69], [-6.4, 15.24, 35.21], [-7.26, 13.24, 33.72], [-4.99, 13.45, 33.07], [-7.21, 13.24, 31.14], [-4.87, 13.44, 30.64], [-5.9, 15.37, 28.96], [-7.05, 13.68, 27.65], [-4.72, 13.68, 26.83], [1.12, 2.45, 43.41], [-8.43, 11.02, 42.81], [2.11, 4.55, 41.26], [1.3, 2.58, 39.77], [-8.25, 11.15, 39.11], [1.32, 2.59, 37.34], [-8.24, 11.16, 36.69], [2.19, 4.6, 35.21], [1.34, 2.6, 33.72], [-8.21, 11.17, 33.07], [1.41, 2.56, 31.45], [-8.23, 11.14, 30.52], [2.11, 4.41, 29.46], [1.54, 2.86, 27.55], [-7.89, 11.48, 27.57], [3.81, 8.53, 43.41], [0.16, 0.38, 42.81], [-1.11, 2.27, 41.26], [3.99, 8.66, 39.77], [0.35, 0.51, 39.11], [4.0, 8.67, 37.34], [0.36, 0.52, 36.69], [-1.03, 2.32, 35.21], [4.03, 8.68, 33.72], [-11.43, 8.89, 33.07], [3.93, 8.69, 31.1], [-11.39, 8.9, 30.65], [-0.45, 2.31, 29.03], [4.41, 8.84, 27.66], [-11.14, 9.17, 26.69], [-3.71, 11.57, 43.41], [-1.45, 11.78, 42.81], [-2.72, 13.67, 41.26], [-3.53, 11.7, 39.77], [-1.26, 11.91, 39.11], [-3.52, 11.71, 37.34], [-1.25, 11.92, 36.69], [-2.64, 13.72, 35.21], [-3.5, 11.72, 33.72], [-1.22, 11.93, 33.07], [-3.41, 11.72, 31.32], [-1.14, 12.02, 30.6], [-2.77, 13.87, 29.26], [-3.23, 11.91, 27.75], [-0.95, 12.19, 27.35], [-6.94, 9.29, 43.41], [-4.67, 9.5, 42.81], [-5.95, 11.39, 41.26], [-6.76, 9.42, 39.77], [-4.49, 9.63, 39.11], [-6.74, 9.43, 37.34], [-4.47, 9.64, 36.69], [-5.87, 11.44, 35.21], [-6.72, 9.44, 33.72], [-4.45, 9.65, 33.07], [-6.7, 9.42, 31.21], [-4.39, 9.66, 30.57], [-5.26, 11.34, 28.96], [-6.37, 9.76, 27.07], [-4.28, 10.68, 26.04], [-4.25, 15.37, 43.41], [-7.9, 7.22, 42.81], [-9.17, 9.11, 41.26], [-9.98, 7.14, 39.77], [-7.71, 7.35, 39.11], [-9.97, 7.15, 37.34], [-7.7, 7.36, 36.69], [-9.09, 9.16, 35.21], [-9.94, 7.16, 33.72], [-7.67, 7.37, 33.07], [-9.93, 7.15, 31.39], [-7.76, 7.43, 30.59], [-9.36, 9.19, 29.31], [-9.74, 7.41, 27.65], [-7.42, 7.73, 27.57], [-3.18, 7.77, 43.41], [-0.91, 7.98, 42.81], [-2.18, 9.87, 41.26], [-2.99, 7.9, 39.77], [-0.72, 8.11, 39.11], [-2.98, 7.91, 37.34], [-0.71, 8.12, 36.69], [-2.1, 9.92, 35.21], [-2.96, 7.92, 33.72], [-0.69, 8.13, 33.07], [-2.95, 7.92, 31.37], [-0.72, 8.18, 30.61], [-2.36, 9.83, 28.95], [-2.79, 7.93, 27.54], [-0.64, 8.31, 26.47], [-6.4, 5.49, 43.41], [-4.13, 5.7, 42.81], [-5.41, 7.59, 41.26], [-6.22, 5.62, 39.77], [-3.95, 5.83, 39.11], [-6.21, 5.63, 37.34], [-3.94, 5.84, 36.69], [-5.33, 7.64, 35.21], [-6.18, 5.64, 33.72], [-3.91, 5.85, 33.07], [-6.23, 5.73, 31.3], [-3.96, 5.89, 30.67], [-4.7, 7.51, 28.99], [-5.89, 5.93, 27.51], [-3.53, 5.37, 26.94]], "relaxed_positions_A": [[-1.24, 4.66, 6.99], [-6.41, 13.18, 7.7], [-7.72, 11.58, 7.95], [-0.74, 3.81, 8.26], [-0.19, 2.3, 8.13], [-5.17, 12.06, 9.03], [0.67, 7.05, 8.6], [-7.64, 9.06, 8.85], [4.49, 8.1, 9.1], [-8.01, 10.59, 9.2], [0.28, 4.7, 9.21], [-9.59, 10.73, 9.64], [0.36, 1.0, 9.65], [-6.96, 13.91, 9.78], [2.39, 6.4, 9.63], [3.93, 6.91, 10.01], [-0.51, 7.37, 10.32], [-7.22, 11.0, 10.59], [-5.74, 12.49, 11.17], [1.61, 4.24, 10.89], [0.07, 2.56, 11.39], [3.82, 7.35, 11.57], [-0.73, 6.8, 11.84], [-5.27, 14.86, 12.05], [0.09, 5.42, 12.08], [-6.94, 9.03, 12.11], [-5.26, 10.43, 12.38], [-7.31, 12.96, 12.63], [-0.73, 2.07, 12.77], [-0.2, 7.9, 12.92], [-0.2, 0.61, 13.18], [-6.91, 15.31, 13.39], [2.12, 4.02, 13.43], [-7.96, 10.41, 13.46], [-8.13, 12.02, 13.66], [2.76, 8.21, 13.98], [-0.57, 3.07, 14.05], [0.48, 4.92, 14.57], [-9.87, 9.1, 14.57], [-2.05, 7.25, 15.08], [-7.59, 12.39, 15.16], [2.22, 7.84, 15.47], [2.38, 6.23, 15.67], [0.64, 8.2, 15.7], [-5.43, 11.13, 15.74], [-1.68, 4.79, 15.95], [1.28, 3.72, 16.22], [-2.22, 6.27, 16.38], [-5.79, 8.72, 16.54], [-6.75, 14.65, 16.8], [3.43, 4.86, 17.01], [-10.22, 9.61, 17.05], [-3.79, 10.59, 17.08], [0.74, 2.61, 17.28], [-6.48, 11.61, 17.6], [-1.35, 6.75, 17.67], [-8.83, 8.36, 18.19], [-4.39, 8.36, 18.19], [3.08, 6.75, 18.7], [0.91, 3.25, 18.78], [-6.65, 10.97, 19.09], [-8.22, 10.59, 19.29], [-5.79, 9.61, 19.32], [-1.0, 4.86, 19.36], [0.64, 6.29, 19.57], [-10.2, 8.71, 19.84], [2.21, 6.27, 20.01], [-6.1, 12.08, 20.12], [2.71, 4.79, 20.46], [-9.88, 11.08, 20.64], [5.15, 8.25, 20.77], [-2.02, 6.22, 20.72], [-2.18, 7.83, 20.97], [-0.23, 3.91, 21.17], [2.35, 7.24, 21.36], [-5.38, 9.25, 21.76], [-7.05, 13.21, 21.86], [-8.06, 11.36, 22.43], [-1.67, 8.13, 22.5], [-0.73, 3.83, 22.72], [-0.49, 2.27, 23.19], [-5.32, 12.04, 22.63], [0.8, 7.01, 23.18], [-7.58, 8.91, 23.02], [4.2, 7.96, 23.52], [-8.01, 10.35, 23.74], [-0.03, 4.95, 23.63], [-9.46, 10.23, 24.48], [-11.25, 9.07, 24.26], [-7.53, 13.68, 24.03], [2.16, 6.78, 24.84], [3.81, 6.76, 24.58], [-6.85, 10.63, 24.83], [-5.24, 12.41, 25.02], [4.63, 7.05, 25.94], [-4.19, 13.02, 6.99], [-3.45, 4.82, 7.7], [1.14, 11.58, 7.95], [-3.69, 12.17, 8.26], [-3.14, 10.66, 8.13], [-2.22, 3.7, 9.03], [-8.19, 7.05, 8.6], [1.23, 9.06, 8.85], [-4.37, 8.1, 9.1], [0.85, 10.59, 9.2], [-2.67, 13.06, 9.21], [-0.72, 10.73, 9.64], [-2.6, 9.36, 9.65], [-4.01, 5.55, 9.78], [-6.48, 6.4, 9.63], [-4.94, 6.91, 10.01], [-9.37, 7.37, 10.32], [1.65, 11.0, 10.59], [-2.78, 4.13, 11.17], [-1.34, 12.6, 10.89], [-2.89, 10.92, 11.39], [-5.05, 7.35, 11.57], [-9.6, 6.8, 11.84], [-2.31, 6.5, 12.05], [-2.86, 13.78, 12.08], [1.93, 9.03, 12.11], [-2.31, 2.07, 12.38], [-4.35, 4.6, 12.63], [-3.69, 10.43, 12.77], [-9.06, 7.9, 12.92], [-3.15, 8.97, 13.18], [-3.95, 6.95, 13.39], [-0.84, 12.38, 13.43], [0.91, 10.41, 13.46], [-5.17, 3.66, 13.66], [-6.11, 8.21, 13.98], [-3.53, 11.43, 14.05], [-2.48, 13.28, 14.57], [-1.0, 9.1, 14.57], [-5.0, 15.61, 15.08], [-4.63, 4.03, 15.16], [-6.65, 7.84, 15.47], [-6.48, 6.23, 15.67], [-8.22, 8.2, 15.7], [-2.48, 2.77, 15.74], [-4.63, 13.15, 15.95], [-1.68, 12.08, 16.22], [-5.17, 14.63, 16.38], [3.08, 8.72, 16.54], [-3.79, 6.29, 16.8], [-5.43, 4.86, 17.01], [-1.35, 9.61, 17.05], [-0.84, 2.23, 17.08], [-2.22, 10.97, 17.28], [-3.53, 3.25, 17.6], [-4.31, 15.11, 17.67], [0.04, 8.36, 18.19], [4.47, 8.36, 18.19], [-5.79, 6.75, 18.7], [-2.05, 11.61, 18.78], [2.22, 10.97, 19.09], [0.64, 10.59, 19.29], [3.08, 9.61, 19.32], [-3.95, 13.22, 19.36], [-8.22, 6.29, 19.57], [-1.28, 8.7, 19.92], [-6.66, 6.24, 19.96], [-3.17, 3.75, 20.13], [-6.08, 4.77, 20.33], [-0.97, 11.13, 20.64], [-3.75, 8.21, 20.7], [-5.01, 14.57, 20.65], [-5.11, 16.16, 20.93], [-2.98, 12.63, 21.26], [-6.46, 7.19, 21.3], [3.51, 9.16, 21.9], [-3.96, 5.0, 21.71], [0.83, 11.59, 22.33], [-10.38, 8.12, 22.4], [-3.68, 12.07, 22.6], [-3.33, 10.46, 22.64], [-2.38, 3.97, 22.81], [-8.02, 6.86, 22.86], [1.42, 9.23, 23.29], [-4.6, 8.17, 23.42], [0.71, 10.65, 23.66], [-3.3, 12.89, 23.94], [-0.84, 10.51, 24.07], [-2.49, 9.24, 24.17], [-3.99, 5.79, 24.16], [-6.55, 6.49, 24.35], [-5.02, 7.04, 24.51], [1.4, 11.34, 24.98], [-2.87, 4.29, 25.16], [-4.81, 7.65, 25.99], [0.09, 10.05, 43.42], [2.35, 10.25, 42.82], [-4.83, 3.78, 41.27], [0.27, 10.17, 39.78], [2.54, 10.38, 39.12], [0.28, 10.18, 37.35], [2.55, 10.39, 36.7], [-4.75, 3.84, 35.22], [0.3, 10.2, 33.73], [2.58, 10.41, 33.08], [0.24, 10.25, 31.37], [2.4, 10.4, 30.59], [-4.7, 3.87, 29.36], [0.53, 10.41, 27.3], [-2.94, 2.26, 27.26], [0.62, 6.25, 43.42], [2.89, 6.45, 42.82], [1.62, 8.34, 41.27], [0.81, 6.37, 39.78], [3.08, 6.58, 39.12], [0.82, 6.38, 37.35], [3.09, 6.59, 36.7], [1.7, 8.4, 35.22], [0.84, 6.4, 33.73], [3.12, 6.61, 33.08], [0.84, 6.46, 31.29], [3.07, 6.56, 30.59], [1.1, 8.79, 28.98], [0.81, 6.72, 27.44], [3.1, 6.86, 28.15], [-2.6, 3.97, 43.42], [-0.33, 4.17, 42.82], [-1.61, 6.06, 41.27], [-2.42, 4.09, 39.78], [-0.15, 4.3, 39.12], [-2.41, 4.1, 37.35], [-0.13, 4.31, 36.7], [-1.53, 6.12, 35.22], [-2.38, 4.12, 33.73], [-0.11, 4.33, 33.08], [-2.28, 4.11, 31.01], [0.13, 4.31, 30.71], [-1.4, 6.5, 28.9], [-2.0, 4.13, 28.29], [0.02, 4.55, 27.22], [-7.44, 13.09, 43.42], [-5.17, 13.29, 42.82], [-6.44, 15.18, 41.27], [-7.25, 13.21, 39.78], [-4.98, 13.42, 39.12], [-7.24, 13.22, 37.35], [-4.97, 13.43, 36.7], [-6.36, 15.24, 35.22], [-7.22, 13.24, 33.73], [-4.95, 13.45, 33.08], [-7.16, 13.24, 31.1], [-4.83, 13.46, 30.65], [-5.9, 15.36, 29.0], [-7.08, 13.62, 27.7], [-4.71, 13.61, 26.89], [1.16, 2.45, 43.42], [-8.39, 11.01, 42.82], [2.15, 4.54, 41.27], [1.34, 2.57, 39.78], [-8.21, 11.14, 39.12], [1.36, 2.58, 37.35], [-8.2, 11.15, 36.7], [2.23, 4.6, 35.22], [1.38, 2.6, 33.73], [-8.17, 11.17, 33.08], [1.43, 2.57, 31.43], [-8.2, 11.14, 30.54], [2.17, 4.44, 29.43], [1.56, 2.8, 27.58], [-7.89, 11.45, 27.51], [3.85, 8.53, 43.42], [0.2, 0.37, 42.82], [-1.07, 2.26, 41.27], [4.03, 8.65, 39.78], [0.39, 0.5, 39.12], [4.04, 8.66, 37.35], [0.4, 0.51, 36.7], [-0.99, 2.32, 35.22], [4.07, 8.68, 33.73], [-11.39, 8.89, 33.08], [3.98, 8.68, 31.11], [-11.36, 8.91, 30.66], [-0.52, 2.28, 29.04], [4.38, 8.81, 27.63], [-11.14, 9.15, 26.65], [-3.68, 11.57, 43.42], [-1.41, 11.77, 42.82], [-2.68, 13.66, 41.27], [-3.49, 11.69, 39.78], [-1.22, 11.9, 39.12], [-3.48, 11.7, 37.35], [-1.21, 11.91, 36.7], [-2.6, 13.72, 35.22], [-3.46, 11.72, 33.73], [-1.18, 11.93, 33.08], [-3.38, 11.71, 31.27], [-1.09, 12.0, 30.6], [-2.72, 13.88, 29.22], [-3.21, 11.87, 27.79], [-0.93, 12.18, 27.39], [-6.9, 9.29, 43.42], [-4.63, 9.49, 42.82], [-5.91, 11.38, 41.27], [-6.72, 9.41, 39.78], [-4.45, 9.62, 39.12], [-6.71, 9.42, 37.35], [-4.43, 9.63, 36.7], [-5.83, 11.44, 35.22], [-6.68, 9.44, 33.73], [-4.41, 9.65, 33.08], [-6.67, 9.42, 31.21], [-4.36, 9.63, 30.58], [-5.29, 11.24, 28.91], [-6.36, 9.75, 27.08], [-4.23, 10.75, 25.96], [-4.21, 15.37, 43.42], [-7.86, 7.21, 42.82], [-9.13, 9.1, 41.27], [-9.94, 7.13, 39.78], [-7.67, 7.34, 39.12], [-9.93, 7.14, 37.35], [-7.66, 7.35, 36.7], [-9.05, 9.16, 35.22], [-9.91, 7.16, 33.73], [-7.63, 7.37, 33.08], [-9.88, 7.15, 31.37], [-7.7, 7.42, 30.61], [-9.36, 9.23, 29.24], [-9.75, 7.36, 27.68], [-7.44, 7.72, 27.46], [-3.14, 7.77, 43.42], [-0.87, 7.97, 42.82], [-2.14, 9.86, 41.27], [-2.96, 7.89, 39.78], [-0.68, 8.1, 39.12], [-2.94, 7.9, 37.35], [-0.67, 8.11, 36.7], [-2.07, 9.92, 35.22], [-2.92, 7.92, 33.73], [-0.65, 8.13, 33.08], [-2.91, 7.9, 31.36], [-0.68, 8.19, 30.62], [-2.31, 9.8, 28.94], [-2.75, 7.88, 27.55], [-0.63, 8.31, 26.48], [-6.36, 5.49, 43.42], [-4.1, 5.69, 42.82], [-5.37, 7.58, 41.27], [-6.18, 5.61, 39.78], [-3.91, 5.82, 39.12], [-6.17, 5.62, 37.35], [-3.9, 5.83, 36.7], [-5.29, 7.64, 35.22], [-6.14, 5.64, 33.73], [-3.87, 5.85, 33.08], [-6.18, 5.71, 31.27], [-3.9, 5.88, 30.67], [-4.74, 7.52, 28.99], [-5.9, 5.93, 27.52], [-3.51, 5.38, 26.94]], "largest_force_eV_per_A": 0.074}, "notes_on_the_results": {"warnings": ["Bi₄Si₃O₁₂'s bare levels, and so the dipole, are those of its partly filled plane, and may be far from a real surface's. So may the line-up, where the crystals hardly bond.", "The joined cell has rearranged, moving an atom of O in La₂O₃ by 1.5 Å, and another search could end elsewhere.", "Alone, the slab of Bi₄Si₃O₁₂ has rearranged, moving an atom of O by 1.2 Å, much as in the joined cell. Its bare levels are that slab's, and the work is measured against it.", "The comparison with measurements had no search of the whole zone, and took every spin–orbit shift from r²SCAN, so it doesn't test how the edges of Bi₄Si₃O₁₂ are found here."]}, "run_times": ["structure search with the learned potential PET-MAD and D3 (355 atoms): 1,845 s on 16 vCPUs (AMD EPYC).", "r²SCAN+rVV10 potentials and edges of a bulk crystal in our DFT code, 2 runs (5 to 38 atoms): 6 to 25 s each on 16 vCPUs (AMD EPYC).", "HSE06 band edges of a bulk crystal in our DFT code (38 atoms): 42 s on 60 vCPUs (AMD EPYC).", "HSE06 band edges of a bulk crystal in our DFT code (5 atoms): 7 s on 16 vCPUs (AMD EPYC).", "r²SCAN+rVV10 relaxation of a slab in our DFT code, 3 runs (165 to 355 atoms): 197 to 3,405 s each on 16 vCPUs (AMD EPYC).", "r²SCAN+rVV10 single point of a slab in our DFT code, 3 runs (165 to 355 atoms): 103 to 593 s each on 16 vCPUs (AMD EPYC).", "HSE06 band edges of Bi₄Si₃O₁₂, at listed points and over the zone, in our DFT code (38 atoms): 83 s on 16 vCPUs (Intel Xeon).", "HSE06 band edges of Bi₄Si₃O₁₂ over the zone, without and with spin–orbit coupling, each started from r²SCAN, in our DFT code (38 atoms): 3,776 s on 16 vCPUs (Intel Xeon).", "HSE06 band edges of La₂O₃, at listed points and over the zone, in our DFT code (5 atoms): 16 s on 16 vCPUs (Intel Xeon)."]}